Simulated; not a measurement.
{"property": "local vibrational modes of a defect", "host": "4H-SiC", "formula": "SiC", "defect": "Ga on a site of Si paired with S on a site of C", "symbol": "Ga_Si–S_C", "charge": "+1", "space_group_of_the_host": "P6_3mc", "series": ["Local modes of S on a site of C paired with another defect, in 4H-SiC", "Local modes of Ga_Si–S_C in 4H-SiC, by charge", "Local modes of Ga_Si–S_C(+1) across hosts"], "method": "Every value is calculated by DFT, and not measured, in the plane-wave PAW program VASP 6.6.1, and is in the meta-GGA r²SCAN unless it's under another method's name. The cell has 96 sites, on the lattice of r²SCAN in our DFT code, with one mean-value k-point, a cutoff of 500 eV and the PAW files C_GW_new, Ga_d_GW, S_GW and Si. Its charge has a uniform background, and its forces no correction for that. Each run began with a rough one in PBEsol, from neutral atoms, whose mismatch in charge can set off a BRMIX warning there. The form and spin that it starts from were the lowest at this charge in HSE06, in a search of many sites, shapes and spins in our DFT code, on an earlier build, in which this charge is stable for some Fermi levels. That leaves out states whose carrier spreads into the host's bands. Such a search misses a lower form in about 4% of cases. r²SCAN relaxed that start, and moved the light atom (S#1) by ±0.02 Å along three axes. The other force constants began as the perfect supercell's in r²SCAN, with guessed springs for new bonds. Those that a local mode needs were then calculated, by further moves along it, until at least 95% of it lay along calculated moves. That analysis is by our own code. To compare methods, the screened hybrid HSE06 and the GGAs PBEsol and RPBE were each set to relax the defect in that cell, and to move one light atom there along its stiffest axis. All keep that one lattice. Each method's own would change its values. There is no dispersion term, spin–orbit coupling, temperature or zero-point expansion of the lattice.", "lab_check": "For modes of heavier atoms, r²SCAN passed a check against 45 measured lines in semiconductors, with none in an oxide. It found no mode for one. Its harmonic values of the rest were 2.0% off on average and 9% at worst, and its changes between defects in one host were 8% off, with the right sign in 269 of the 270 that were over 3%. HSE06 was about 2% off, and PBEsol and RPBE 3 to 4% too low. Over both H and heavier atoms, 45 isotope shifts were 4.6% off. Most of the measured lines were read in abstracts, reviews and tables, and no mode in a gap of the host's bands was among them.", "known_error": "In 95 defects in oxides, nitrides and other crystals with wide gaps, a cell of about twice this size changed local modes by 0.5% on average and 2.6% at most, but for one that relaxed otherwise. A 2×2×2 k-mesh changed those of about 120 defects by 0.2% on average and 3% at most. Harder PAW files at 950 eV changed 115 defects' modes by 0.5% on average and 7% at most. Moving every atom changed three defects' by at most 0.2%. A mode near a band's edge can count as local in one cell and not in another, and one can be missed if it's weakly localised, above all in a gap, or if it lies mostly on a displaced neighbour. Under 1,000 cm⁻¹ HSE06's values, which come from its forces, are now and then rough. ", "definitions": "A local mode here lies outside the perfect crystal's phonon bands (over 1% above their top, or in a gap and 2.5% clear of them), and has at least 30% of its kinetic energy on the light atoms and their neighbours. The defect's other atoms may have modes of their own, which are given apart, and only where they were calculated and lie over 2% above the bands. The point group is that of the atoms within about 3 Å of the defect, to 0.05 Å. Modes that it makes degenerate are given as one, at their mean, since the cell's shape and its k-points can split them, and can lower the point group too. Wavenumbers are harmonic unless they're called anharmonic, and are for each element's commonest isotope. Whether a mode shows in infrared absorption or Raman scattering isn't calculated. A light atom's force constants and own wavenumbers are with every other atom held, along its three principal axes, and aren't lines of a spectrum. Its quartiles are those of the wavenumbers among which its kinetic energy along that axis is shared once all atoms move. Inside the host's bands these are rough, since they rest mostly on the perfect crystal's force constants, and are no sharp lines. A small v is a vacancy.", "structure_in_r²SCAN": {"shape": "One Ga lies 0.32 Å from a 4-fold site of Si, with 3 C at 1.94 to 1.95 Å and 1 S at 2.26 Å. One S lies on a 4-fold site of C, with 3 Si at 2.15 to 2.16 Å and 1 Ga at 2.26 Å. Those two atoms are 2.26 Å apart.", "point_group": "Cs", "atoms_Å": {"S#1": "0.000 0.000 0.000", "Si#2": "0.029 -2.010 0.759", "Si#3": "-1.728 1.030 0.758", "Si#4": "0.034 0.020 -2.162", "Ga#5": "1.837 1.059 0.781"}, "largest_force_left_eV/Å": 0.003}, "electrons_in_r²SCAN": {"net_spin_μB": 0, "least_gap_within_one_spin_at_the_k_point_eV": 2.98, "energies_of_other_net_spins_above_it_unrelaxed_eV": {"2 μB": 2.95}}, "top_of_the_host's_phonon_bands_in_r²SCAN": "956 cm⁻¹, from the force constants of a perfect cell of 160 sites. Those lack the long-range field of the longest longitudinal optical waves, which may lie higher, or in a gap. Without that field a gap among the optical bands can also close, and a mode in it then isn't listed.", "local_modes": "In r²SCAN none was found about S#1, whose motion is shared among the host's own modes, or only weakly localised.", "light_atoms_in_r²SCAN": [{"atom": "S#1", "neighbours_Å": {"Si#2": 2.148, "Si#3": 2.15, "Si#4": 2.162, "Ga#5": 2.26}, "principal_axes": [{"axis": "-0.29 -0.06 0.95", "force_constant_eV/Å²": 21.5, "own_wavenumber_cm⁻¹": 428, "quartiles_cm⁻¹": [280, 400, 530]}, {"axis": "-0.47 0.88 -0.09", "force_constant_eV/Å²": 21.3, "own_wavenumber_cm⁻¹": 426, "quartiles_cm⁻¹": [260, 400, 540]}, {"axis": "0.83 0.48 0.28", "force_constant_eV/Å²": 19.4, "own_wavenumber_cm⁻¹": 406, "quartiles_cm⁻¹": [370, 410, 450]}]}], "own_wavenumber_of_S#1_along_its_stiffest_axis": {"by_method_cm⁻¹": {"r²SCAN": 428, "HSE06": 428, "PBEsol": 415, "RPBE": 420}, "methods'_range_as_%_of_their_mean": 3.1}, "bonds_by_method_Å": {"mean from S#1 to Si#2, Si#3 and Si#4": {"r²SCAN": 2.153, "HSE06": 2.155, "PBEsol": 2.159, "RPBE": 2.158}}, "host_crystal": {"primitive_cell_Å": ["3.0779 0.0000 0.0000", "-1.5390 2.6655 0.0000", "0.0000 0.0000 10.0772"], "supercell_matrices": {"96 sites": [[4, 2, 0], [-2, 2, 0], [1, 2, 1]]}}, "run_times": ["r²SCAN relaxation, force constants and local modes, in VASP, in the small cell (96 atoms): 681 s on 16 vCPUs (Intel Xeon).", "HSE06 relaxation and displacements, in VASP, in the small cell (96 atoms): 712 s on 32 vCPUs (AMD EPYC).", "PBEsol relaxation and displacements, in VASP, in the small cell (96 atoms): 203 s on 16 vCPUs (Intel Xeon).", "RPBE relaxation and displacements, in VASP, in the small cell (96 atoms): 142 s on 16 vCPUs (Intel Xeon).", "r²SCAN single point at another spin, in VASP, in the small cell (96 atoms): 105 s on 16 vCPUs (Intel Xeon)."]}